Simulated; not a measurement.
{"property": "segregation of a dopant, solute or vacancy to a planar fault", "host": "RuAl", "host_structure": "B2", "fault": "top of the slip by [0 0 1] on (1 1 0)", "guest": "Si on a site of Ru", "series": ["Guests on sites of Ru at the top of the slip by [0 0 1] on (1 1 0) in B2 RuAl"], "definition": "A segregation energy is that of the cell with the guest at a site, less that with it at the reference, 9.5 Å from the fault's middle. A negative one means that the fault binds the guest. The crystal has slipped by 0.50 of the vector, where its energy is highest, so a negative one lowers the barrier to slip.", "method": "r²SCAN, with plane waves and PAW, in a fixed periodic cell of 120 sites, in which the faults lie 21 Å apart and the guest 8.4 Å from its images. The learned potential PET-MAD, which knows no charge, relaxed 15 starts, with the guest or its neighbours pushed off each site. r²SCAN relaxed every atom, from each ideal site and from a form off it, keeping each start's symmetry, with each atomic plane's centre held sideways. The plane waves faded out smoothly about a cutoff of 450 eV, with Gaussian smearing of 0.2 eV, and energies are taken to zero width. It was relaxed on 3×3×1 k-points, and its energy is on 9×8×3. The DFT code's search for lower electronic states ran on each final structure, on the coarser mesh, and included magnetic ones. PBEsol and RPBE repeated the main sites as single points on r²SCAN's structures, at 360 and 360 eV. The structures were scaled by 0.998 for PBEsol and 1.013 for RPBE, which brings the pure host to that functional's own volume. There is no spin–orbit coupling, and no vibration or temperature. Neighbours are listed out to 3.15 Å, or to 1.22 times the nearest one's distance if that is more.", "known_errors": "These segregation energies haven't been checked against measurements. Wider or longer cells, or denser k-meshes, moved the energies of ten substitutional solutes in nonmagnetic elemental metals by 0.005 eV (5%) on average, and at most by 0.02. Larger cells weren't tried in compounds. A search with three times the starts and no symmetry changed one of 13 cases drawn at random, none of them an interstitial, by over 0.01 eV. That was Ni in TiN, by 0.06, which can leave its site in several directions. A metal's expansion is an estimate, corrected by the finer mesh's stress and a guessed stiffness, and can differ by 0.05 Å from its relaxed structure's.", "doubts": ["Some of these results are doubtful; see the notes after them."], "segregation_energy_on_the_site_nearest_the_fault's_middle_eV": {"r2SCAN": 0.208, "PBEsol": -0.113, "RPBE": -0.072}, "agreement": "The methods disagree on the sign. They span 0.321, or 245% of their mean size.", "lowest_site_near_the_fault": {"height_ang": -5.26, "segregation_energy_eV": {"r2SCAN": -0.006, "PBEsol": -0.022, "RPBE": -0.015}}, "sites": [{"height_ang": -0.91, "segregation_energy_eV": {"r2SCAN": 0.208, "PBEsol": -0.113, "RPBE": -0.072}, "r2SCAN": {"without_the_guest": {"neighbours_ang": "1 Al at 2.441, 4 Al at 2.602, 2 Al at 2.675, 2 Ru at 2.983, 2 Ru at 3.102", "bader_charge_e": -1.7, "moment_muB": 0.39}, "neighbours_ang": "2 Al at 2.514, 1 Ru at 2.594, 1 Ru at 2.608, 2 Ru at 2.657, 4 Al at 2.716, 1 Al at 2.734", "move_off_the_site_ang": 0.5, "bader_charge_e": -0.63, "moment_muB": -0.0, "segregation_on_the_coarser_mesh_eV": 0.298}}, {"height_ang": -3.19, "segregation_energy_eV": {"r2SCAN": 0.351, "PBEsol": 0.204, "RPBE": 0.202}, "r2SCAN": {"without_the_guest": {"neighbours_ang": "2 Al at 2.470, 6 Al at 2.583, 2 Ru at 2.954, 2 Ru at 2.983, 2 Ru at 3.102", "bader_charge_e": -2.39, "moment_muB": 0.03}, "neighbours_ang": "1 Al at 2.530, 1 Al at 2.537, 2 Ru at 2.547, 2 Al at 2.701, 2 Al at 2.706, 2 Al at 2.713, 1 Ru at 2.904, 1 Ru at 2.911", "move_off_the_site_ang": 0.36, "bader_charge_e": -0.84, "moment_muB": 0.0, "segregation_on_the_coarser_mesh_eV": 0.354}}, {"height_ang": -5.26, "segregation_energy_eV": {"r2SCAN": -0.006, "PBEsol": -0.022, "RPBE": -0.015}, "r2SCAN": {"without_the_guest": {"neighbours_ang": "6 Al at 2.585, 2 Al at 2.595, 2 Ru at 2.954, 2 Ru at 2.983, 2 Ru at 3.007", "bader_charge_e": -2.11, "moment_muB": -0.01}, "neighbours_ang": "1 Al at 2.658, 1 Al at 2.673, 2 Al at 2.707, 2 Ru at 2.717, 2 Al at 2.723, 1 Al at 2.786, 1 Al at 2.800, 1 Ru at 2.853, 1 Ru at 2.896, 2 Ru at 3.016", "move_off_the_site_ang": 0.13, "bader_charge_e": -0.8, "moment_muB": -0.0, "segregation_on_the_coarser_mesh_eV": -0.013}}, {"height_ang": -7.4, "segregation_energy_eV": {"r2SCAN": -0.003}, "r2SCAN": {"without_the_guest": {"neighbours_ang": "4 Al at 2.580, 4 Al at 2.584, 2 Ru at 2.969, 2 Ru at 2.983, 2 Ru at 3.007", "bader_charge_e": -2.14, "moment_muB": -0.01}, "neighbours_ang": "1 Al at 2.662, 1 Al at 2.671, 2 Al at 2.707, 2 Al at 2.714, 1 Al at 2.745, 1 Al at 2.751, 2 Ru at 2.785, 1 Ru at 2.859, 1 Ru at 2.885, 2 Ru at 2.968", "move_off_the_site_ang": 0.08, "bader_charge_e": -0.89, "moment_muB": 0.0, "segregation_on_the_coarser_mesh_eV": -0.062}}, {"height_ang": -9.49, "role": "the reference", "stands_at_eV": 0.0, "r2SCAN": {"without_the_guest": {"neighbours_ang": "6 Al at 2.583, 2 Al at 2.592, 2 Ru at 2.969, 2 Ru at 2.983, 2 Ru at 2.992", "bader_charge_e": -2.1, "moment_muB": 0.01}, "neighbours_ang": "3 Al at 2.696, 3 Al at 2.711, 1 Al at 2.714, 1 Al at 2.729, 2 Ru at 2.821, 1 Ru at 2.846, 1 Ru at 2.898, 2 Ru at 2.917", "move_off_the_site_ang": 0.04, "bader_charge_e": -0.87, "moment_muB": 0.0}}], "clean_fault_r2SCAN": {"energy_mJ_per_m2": 1130, "expansion_along_the_normal_ang": 0.31, "volume_for_each_site_ang3": 13.47}, "perfect_crystal_r2SCAN": {"space_group": "Pm-3m (221)", "unstrained_cell_to_which_the_indices_refer": {"a_ang": 2.983, "b_ang": 2.983, "c_ang": 2.983, "alpha": 90.0, "beta": 90.0, "gamma": 90.0}, "bulk_modulus_at_fixed_shape_and_sites_GPa": 220}, "structures_r2SCAN": {"about": "The atoms are those nearest the guest, in Å from it, with z along the fault's normal.", "cell_ang": [[0.0, 8.438, 0.0], [-8.95, 0.0, 0.0], [-1.492, 0.0, 21.407]], "at_a_height_of_-0.91_ang": ["Si 0.000 0.000 0.000", "Al 1.595 0.000 -1.942", "Al -1.607 0.000 -1.935", "Ru 2.542 0.000 0.513", "Ru -2.555 0.000 0.526", "Ru -0.004 -2.035 -1.709", "Ru -0.004 2.035 -1.709", "Al 1.514 -2.240 0.241", "Al 1.514 2.240 0.241", "Al -1.522 -2.236 0.241", "Al -1.522 2.236 0.241", "Al -0.017 0.000 2.734", "Ru 1.545 -2.133 2.690", "Ru 1.545 2.133 2.690", "Ru -1.555 -2.139 2.691", "Ru -1.555 2.139 2.691", "Ru -0.006 0.000 -3.888", "Ru 2.981 -2.104 -1.744", "Ru 2.981 2.104 -1.744", "Ru -2.989 -2.106 -1.745", "Ru -2.989 2.106 -1.745", "Al 3.006 0.000 2.909", "Al -3.010 0.000 2.918", "Ru -0.007 4.219 0.519", "Al 1.489 -2.108 -3.877", "Al 1.489 2.108 -3.877", "Al -1.497 -2.109 -3.876", "Al -1.497 2.109 -3.876"], "at_the_reference": ["Si 0.000 0.000 0.000", "Al -1.552 0.000 2.204", "Al -1.540 -2.214 -0.053", "Al -1.540 2.214 -0.053", "Al 1.585 0.000 2.196", "Al 1.574 -2.207 -0.054", "Al 1.574 2.207 -0.054", "Al -1.535 0.000 -2.238", "Al 1.569 0.000 -2.232", "Ru 0.017 -2.018 1.971", "Ru 0.017 2.018 1.971", "Ru -2.846 0.000 -0.032", "Ru 2.898 0.000 -0.032", "Ru 0.018 -2.041 -2.084", "Ru 0.018 2.041 -2.084", "Ru -2.966 -2.108 2.052", "Ru -2.966 2.108 2.052", "Ru 0.019 0.000 4.197", "Ru 3.001 -2.108 2.050", "Ru 3.001 2.108 2.050", "Ru 0.020 4.219 -0.037", "Ru -2.965 -2.106 -2.156", "Ru -2.965 2.106 -2.156", "Ru 0.018 0.000 -4.243", "Ru 3.000 -2.105 -2.157", "Ru 3.000 2.105 -2.157"]}, "notes_on_the_results": {"doubts": ["r²SCAN gave the host's atoms moments of up to 0.39 μB, though it isn't a magnet, and magnetised the fault even without a guest. It tends to overstate metals' magnetism.", "This is the straight path's top. Without a guest, a path that relaxes sideways is 9% lower in r²SCAN."]}, "run_times": ["r²SCAN relaxation of the perfect crystal, in the DFT code (2 atoms): 15 s on 8 vCPUs (AMD EPYC).", "r²SCAN single points of the perfect crystal, in the DFT code (20 atoms): 61 s on 8 vCPUs (AMD EPYC).", "r²SCAN relaxations and single points along a slip, in the DFT code (20 atoms): 681 s on 16 vCPUs (AMD EPYC).", "a search of a guest's sites and forms on the learned potential PET-MAD (120 atoms): 55 s on 16 vCPUs (AMD EPYC).", "r²SCAN runs of the wide cell without a guest, in the DFT code, 2 runs (120 atoms): 237 to 501 s each on 16 vCPUs (AMD EPYC, Intel Xeon).", "r²SCAN relaxation and single point of a guest at one site, in the DFT code, 10 runs (120 atoms): 1,169 to 8,309 s each on 32 vCPUs (AMD EPYC, AMD EPYC 9755, Intel Xeon).", "PBEsol search for the perfect crystal's volume, in the DFT code (2 atoms): 6 s on 8 vCPUs (AMD EPYC).", "PBEsol single points on r²SCAN's structures, in the DFT code, 2 runs (120 atoms): 1,028 to 1,050 s each on 16 vCPUs (AMD EPYC 9755, Intel Xeon).", "PBEsol single points on r²SCAN's structures, in the DFT code, 2 runs (120 atoms): 27 to 35 s each on one H100.", "RPBE search for the perfect crystal's volume, in the DFT code (2 atoms): 9 s on 8 vCPUs (AMD EPYC).", "RPBE single points on r²SCAN's structures, in the DFT code, 4 runs (120 atoms): 27 to 40 s each on one H100."]}